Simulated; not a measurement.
{"formula": "La2GeWO8", "space_group": "I-4", "property": "effective masses", "method": {"name": "r²SCAN without spin–orbit coupling or phonons, as the bare bands' conductivity masses, averaged over each edge's carriers at 300 K", "program": "The DFT code and BoltzTraP2 26.3.1"}, "notes": ["A carrier's mass is the harmonic mean over directions.", "The distance to the next band is the least at one k-point, among the states within 0.1 eV of the edge.", "Values are capped at 50 mₑ. A heavier mass is only rough, and the interpolation's noise can make it far too light.", "Coordinates of k are in the reciprocal axes of the conventional cell.", "The remaining notes are on the crystal's structure and ground state.", "In a wide-gap oxide of Ti, V, Nb, Ta, Mo or W, the gap in r²SCAN is typically 0 to 15% below the measured edge of absorption, by our tests."], "caution": "Some of these results are doubtful; see the notes after them.", "values": {"electron_mass_mₑ": 3.0, "electron_masses_by_direction_mₑ": {"in the ab plane": 2.0, "along c": "over 50"}, "electron_density_of_states_mass_mₑ": 5.1, "effective_density_of_conduction_states_at_300_K_per_cm3": 2.9e+20, "conduction_bottom_at": "zone-boundary point k = (0.5, 0.5, 0)", "distance_to_the_next_conduction_band_eV": 0.57, "hole_mass_mₑ": 5.3, "hole_masses_by_direction_mₑ": {"in the ab plane": 5.0, "along c": 6.0}, "hole_density_of_states_mass_mₑ": 14, "effective_density_of_valence_states_at_300_K_per_cm3": 1.3e+21, "valence_top_at": "zone-boundary point k = (0.5, 0, 0.5)", "distance_to_the_next_valence_band_eV": 0.0}, "structure": {"cell": {"a": 5.301, "c": 11.676}, "sites": [["La", "2a", 0, 0, 0], ["La", "2c", 0, 0.5, 0.25], ["Ge", "2b", 0, 0, 0.5], ["W", "2d", 0, 0.5, 0.75], ["O", "8g", 0.1419, 0.2506, 0.8301], ["O", "8g", 0.153, 0.7652, 0.4156]], "relaxed_in": "r²SCAN", "starting_structure": "a guess, made by putting other elements into another crystal's structure, and relaxing or resizing it with learned potentials"}, "ground_state": {"method": "r²SCAN", "program": "dft", "energy_above_hull_meV_per_atom": 0, "magnetic_order": "none"}, "notes_on_the_results": {"notes": ["Electrons, whose edge lies at the zone-boundary point k = (0.5, 0.5, 0): 2.03 mₑ in the ab plane and 100 along c, with a harmonic mean of 3.01. Their density-of-states mass, with all bands and valleys, is 5.15 mₑ. At the edge's own wavevector, the next band lies 0.78 eV higher. Among the states within 0.1 eV of the edge, that vertical distance falls to about 0.57 eV."], "on_the_method": {"known_error": "We have no test on bands as narrow as its electrons' and holes', whose masses depend strongly on the functional, and whose real carriers often hop as small polarons."}}, "run_times": {"this_property": ["r²SCAN single point with band energies, 2 runs (12 atoms, 75 k-points): 20 s (bands at 67 k-points) and 21 s (bands at 64 k-points) on 4 vCPUs (AMD EPYC).", "r²SCAN single point with band energies, 3 runs (12 atoms, 75 k-points): from 23 s (bands at 289 k-points) to 24 s (bands at 320 k-points) on 16 vCPUs (AMD EPYC), summing to 70 s.", "BoltzTraP2, band interpolation and Boltzmann transport (12 atoms, 7 bands, 380 irreducible k-points): 9 s on 4 vCPUs (AMD EPYC).", "Together these used 22 vCPU-minutes."]}}